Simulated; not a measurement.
{"series": "Core-level shifts of the host's atoms around a guest on a site of O next to Ta on a site of Hf in Hf₀.₅Zr₀.₅O₂ in hafnia's polar orthorhombic form, with Hf and Zr in alternate (001) planes", "what_changes": "the guest and the charge, and with them at times the shape or the kind of site", "about": "These values are gathered from the members' own records, and the series may have further members that aren't given here. A pair of members is compared in the methods that have both. The methods disagree on it if two put it in opposite orders, each by more than any stated margin, and it's otherwise too close to tell if one is within that margin. Signs are counted likewise. A percentage is null where the mean size is within the margin. Agreement between methods doesn't show that they're right.", "quantities": [{"quantity": "the O 1s shift of any O that is bonded to H, or else of the defect's own O, or else of the one whose bonds it changes most, or if our count of bonds finds none, of the one within 5.5 Å that has the largest initial-state shift, against its own site in the perfect crystal (or, if it's on none, the mean of the sites), in eV", "methods_and_checks": ["Each is a ΔSCF shift in VASP, with a whole core hole, on r²SCAN's structure in a cell of 144 sites, and is positive for a higher binding energy. A small v is a vacancy. This method missed its lab check: r²SCAN's shifts of hosts' atoms were a mean 56% off those measured for the same bonds at surfaces, at interfaces and in films, mostly too large at charged defects and too small at neutral ones, and its shifts of guests were 89% off. That of Si–H in silicon had the wrong sign, and no metal's line was checked."], "members": [{"member": "C_O–Ta_Hf(+3)", "note": "The O is on or near a site of its own, 1.5 Å from the nearest part of the defect, and has 1 C at 1.51 Å, 1 Ta at 2.05 Å, 1 Zr at 2.35 Å and 1 Hf at 2.65 Å. The empty site of O is of kind 3 of 4, which has 2 Hf at 2.04 to 2.13 Å and 1 Zr at 2.17 Å in the perfect crystal.", "r²SCAN": 2.21, "HSE06": 2.28, "PBEsol": 2.17}, {"member": "C_O–Ta_Hf(-3)", "note": "The O is on or near a site of its own, 2.1 Å from the nearest part of the defect, and has 1 Hf at 2.05 Å, 1 Ta at 2.13 Å, 2 Zr at 2.18 to 2.44 Å and 3 O at 2.46 to 2.56 Å. The site of O that holds C is of kind 2 of 4, which has 2 Hf at 2.13 to 2.25 Å and 2 Zr at 2.13 to 2.26 Å in the perfect crystal.", "r²SCAN": -0.31, "HSE06": -0.32, "PBEsol": -0.22}, {"member": "N_O–Ta_Hf(+2)", "note": "The O is on or near a site of its own, 1.5 Å from the nearest part of the defect, and has 1 N at 1.55 Å, 1 Ta at 1.97 Å and 1 Zr at 2.23 Å. The site of O that holds N is of kind 3 of 4, which has 2 Hf at 2.04 to 2.13 Å and 1 Zr at 2.17 Å in the perfect crystal.", "r²SCAN": 2.43, "HSE06": 2.49, "PBEsol": 2.39}, {"member": "N_O–Ta_Hf(-2)", "note": "The O is on or near a site of its own, 2.1 Å from the nearest part of the defect, and has 1 Hf at 2.04 Å, 1 Ta at 2.12 Å, 2 Zr at 2.16 to 2.62 Å, 2 O at 2.49 to 2.56 Å and 1 N at 2.63 Å. The site of O that holds N is of kind 2 of 4, which has 2 Hf at 2.13 to 2.25 Å and 2 Zr at 2.13 to 2.26 Å in the perfect crystal.", "r²SCAN": -0.19, "HSE06": -0.21, "PBEsol": -0.11}], "agreement": {"margin": 0.1, "all methods": {"on_each_member's_sign": {"agree": 4, "disagree": 0}, "on_each_pair's_order": {"agree": 6, "disagree": 0}}, "HSE06 against r²SCAN": {"on_each_member's_sign": {"agree": 4, "disagree": 0}, "on_each_pair's_order": {"agree": 6, "disagree": 0}, "mean_difference": 0.025, "mean_absolute_difference_as_percent_of_the_mean_size": 3.1, "mean_absolute_difference_in_changes_between_members_as_percent_of_their_mean_size": 3.2}, "PBEsol against r²SCAN": {"on_each_member's_sign": {"agree": 4, "disagree": 0}, "on_each_pair's_order": {"agree": 6, "disagree": 0}, "mean_difference": 0.0225, "mean_absolute_difference_as_percent_of_the_mean_size": 4.9, "mean_absolute_difference_in_changes_between_members_as_percent_of_their_mean_size": 4.8}}}, {"quantity": "the Hf 4f shift of the defect's own Hf, or else of the one whose bonds it changes most, or if our count of bonds finds none, of the one within 5.5 Å that has the largest initial-state shift, against its own site in the perfect crystal (or, if it's on none, the mean of the sites), in eV", "methods_and_checks": ["Each is a ΔSCF shift in VASP, with a whole core hole, on r²SCAN's structure in a cell of 144 sites, and is positive for a higher binding energy. A small v is a vacancy. This method missed its lab check: r²SCAN's shifts of hosts' atoms were a mean 56% off those measured for the same bonds at surfaces, at interfaces and in films, mostly too large at charged defects and too small at neutral ones, and its shifts of guests were 89% off. That of Si–H in silicon had the wrong sign, and no metal's line was checked. In our tests on a few gas molecules, this PAW file for Hf, with its frozen core, made Hf 4f shifts from the HfO₂ molecule's line about 0.3 eV (19%) larger than all-electron ΔSCF's in PySCF."], "members": [{"member": "C_O–Ta_Hf(-1)", "note": "The Hf is on or near a site of its own, 2.2 Å from the nearest part of the defect, and has 6 O at 2.12 to 2.27 Å and 1 C at 2.22 Å. The site of O that holds C is of kind 1 of 4, which has 2 Hf at 2.12 to 2.24 Å and 2 Zr at 2.15 to 2.26 Å in the perfect crystal.", "r²SCAN": -0.68, "HSE06": -0.71, "PBEsol": -0.61}, {"member": "F_O–Ta_Hf(-2)", "note": "The Hf is on or near a site of its own, 2.2 Å from the nearest part of the defect, and has 6 O at 2.05 to 2.21 Å and 1 F at 2.18 Å. The site of O that holds F is of kind 2 of 4, which has 2 Hf at 2.13 to 2.25 Å and 2 Zr at 2.13 to 2.26 Å in the perfect crystal. With the hole the lowest empty level lies only 0.13 eV in r²SCAN and 0.07 eV in PBEsol above the highest filled one, at this k-point, and the far atoms feel only part of the charge that they do of a hole in the perfect crystal (66% in r²SCAN and 66% in PBEsol). So some charge may have fallen towards that hole, or another final state may lie close by, and this shift is less sure.", "r²SCAN": -0.28, "HSE06": -0.21, "PBEsol": -0.29}], "agreement": {"margin": 0.1, "all methods": {"on_each_member's_sign": {"agree": 2, "disagree": 0}, "on_each_pair's_order": {"agree": 1, "disagree": 0}}, "HSE06 against r²SCAN": {"on_each_member's_sign": {"agree": 2, "disagree": 0}, "on_each_pair's_order": {"agree": 1, "disagree": 0}, "mean_difference": 0.02, "mean_absolute_difference_as_percent_of_the_mean_size": 10.4, "mean_absolute_difference_in_changes_between_members_as_percent_of_their_mean_size": 25.0}, "PBEsol against r²SCAN": {"on_each_member's_sign": {"agree": 2, "disagree": 0}, "on_each_pair's_order": {"agree": 1, "disagree": 0}, "mean_difference": 0.03, "mean_absolute_difference_as_percent_of_the_mean_size": 8.3, "mean_absolute_difference_in_changes_between_members_as_percent_of_their_mean_size": 20.0}}}]}